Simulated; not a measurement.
{"what": "One Ar atom of 15 eV hits Si(100)-(2×1), with one H on each dimer atom, along the normal, as an ion from a plasma would", "aimed_at": "point 1 of an evenly scattered sequence", "series": "Other records change one of the energy, the projectile, the angle, the aim and the surface.", "method": "Born–Oppenheimer dynamics on r²SCAN forces from plane-wave PAW DFT in VASP, at a cutoff of 400 eV, with the PAW files Si_GW, H_GW and Ar_GW, the Γ point, Gaussian smearing of 0.08 eV and no dipole correction. Our script moved the atoms by velocity Verlet, with a varying time step. The slab was relaxed in r²SCAN, to forces of 0.04 eV/Å, and starts at rest, with no thermal or zero-point motion. The Ar arrives as a neutral atom with 15 eV far from the surface, and stands for an ion that has been neutralised on its way in. The atoms at the slab's back are on weak springs, with friction and a mass of at least 16 daltons, so that they take up the shock as a deep solid would. Atoms over 6.1 Å to the side of the first contact have a weaker friction, which takes up what would have spread sideways, unless the projectile has touched them or they're off their sites. Spin-polarised states are tried as atoms come loose. They're also tried every 70 steps while a bond is broken. If a trial's state is lower, and the atom or group that gains the moment is loose, that gets the difference back as motion, having been pulled back by too high a state. Otherwise the difference is lost. Whatever comes clear of the slab is taken out of the cell, and its energy is corrected for the rest of its way by calculating it and the slab apart. The run ends 60 fs after the last atom had 1 eV or was on its way out, or at a limit of time or steps. It goes on for up to 510 fs after the hardest collision while a halogen, or a projectile heavier than He, is driven in and most of the energy is potential, since it may then rebound. If a bond has changed, an atom other than H is over 2 Å from its place, or the slab has gained or lost an atom, it's then relaxed with its back held, which is a sudden quench.", "surface": "The slab was cut from the bulk crystal, with 7 atomic layers and an H-capped back. The lowest 2 layers and their H are held. This is the flat monohydride, whereas a wafer that was last cleaned in HF is rougher and richer in H. For this impact it was repeated sideways, to 2 times the area and thickened by 2.7 Å of its crystal. The cell is Si₁₄₄H₄₈, over 236 Å², and 13.1 Å thick. Here only 64 atoms count as its back, and the rest are free.", "known_errors": "This is one trajectory, and no yield or mean. The first collision changes smoothly with the aim and the energy, but what leaves and what damage stays can change wholly with a shift of a few tenths of an Å, as a real surface's vibrations would bring. The surface is undamaged, where one under a plasma is soon disordered. The electrons stay in their ground state, so an ion's neutralisation energy and any heating of the electrons are left out. Along the part of its path that lies no more than 1 Å outside the slab, Lindhard and Scharff's formula puts the projectile's loss to them at 1.0 eV (7% of its energy), which is only a rough guide for so slow an atom. The usual cells' sizes and frictions were tested with the learned potential NEP89 and a ZBL repulsion, on 780 impacts of Ar at 25 to 75 eV on 13 surfaces, against cells of about 800 to 1,500 atoms, which for the amorphous ones were wider but no deeper. The projectile's fate was the same in 97%, and the energy that it kept differed by a mean 0.4% of the impact's. Where either cell lost an atom off its top, both lost as many in about 70%. The counts of broken bonds differed by 28% of their mean. This sort of impact hasn't been checked against measurements.", "depths": "Depths count down from the host's top, which is the highest atom of its own elements in the slab at rest, outside any loose molecule, and are negative above that. Bonds are judged by distance.", "first_atoms_near_the_line_of_flight_in_r²SCAN": [{"atom": "Si", "depth_Å": 1.22, "off_the_line_by_Å": 1.92, "bonded_to": "4 Si", "its_shortest_bond_Å": 2.35}, {"atom": "Si", "depth_Å": 2.45, "off_the_line_by_Å": 0.14, "bonded_to": "4 Si", "its_shortest_bond_Å": 2.38}, {"atom": "Si", "depth_Å": 3.84, "off_the_line_by_Å": 1.84, "bonded_to": "4 Si", "its_shortest_bond_Å": 2.37}, {"atom": "Si", "depth_Å": 6.65, "off_the_line_by_Å": 1.81, "bonded_to": "4 Si", "its_shortest_bond_Å": 2.34}], "outcome_in_r²SCAN": "The Ar is reflected, and keeps 0.70 eV (4.7% of its energy). Nothing else leaves within 561 fs. No bond is left broken or new.", "the_trajectory_in_r²SCAN": {"fs": 561, "steps": 262, "the_projectile's_greatest_depth_Å": 1.2, "its_closest_approaches_Å": {"H": 2.77, "Si": 1.84}, "what_came_clear": [{"what": "Ar", "through": "the top", "clear_after_fs": 482, "kinetic_energy_far_away_eV": 0.7, "degrees_from_the_normal": 14, "turned_by_degrees": 166, "cost_of_the_rest_of_its_way_when_taken_out_eV": 0.03}], "greatest_kinetic_energy_of_one_of_the_slab's_atoms_eV": {"Si": {"in_the_trajectory": 3.08, "from_a_head-on_collision_of_two_free_atoms": 14.54}, "H": {"in_the_trajectory": 0.14, "from_a_head-on_collision_of_two_free_atoms": 1.44}}, "where_the_energy_is_at_the_end_eV": {"the_motion_of_all_that_left": 0.7, "the_motion_of_all_that_stayed": 4.23, "potential_energy": 5.76, "taken_up_by_friction": 4.52, "lost_by_the_total's_error": -0.21}, "some_steps": {"columns": ["fs", "the projectile's depth, Å", "its kinetic energy, eV", "its nearest atom, Å", "the slab's kinetic energy, eV", "the potential energy, eV"], "rows": [[1.3, -2.74, 15.01, "H 3.03", 0.0, -0.01], [8.9, -2.09, 14.97, "H 2.81", 0.0, 0.03], [16.6, -1.44, 14.81, "H 2.77", 0.01, 0.19], [24.3, -0.79, 14.19, "Si 2.79", 0.01, 0.81], [32.4, -0.14, 12.03, "Si 2.40", 0.09, 2.89], [41.7, 0.49, 6.81, "Si 2.04", 0.88, 7.31], [48.3, 0.81, 3.31, "Si 1.85", 2.5, 9.2], [63.7, 1.15, 0.22, "Si 2.15", 5.61, 9.17], [147.3, 1.0, 0.03, "Si 3.16", 2.53, 12.24], [272.7, 0.23, 0.14, "Si 2.44", 2.96, 10.6], [389.3, -1.41, 0.65, "H 2.97", 3.45, 8.53], [457.5, -2.64, 0.72, "H 2.97", 5.16, 6.02], [499.3, null, null, null, 6.48, 4.18], [541.1, null, null, null, 4.59, 5.62]]}}, "the_hardest_collision": {"about": "The step with the greatest force on the projectile, before anything had left. Its potential energy counts from the slab at rest and the projectile far away, and is a single point in each method on r²SCAN's structures. ", "fs": 48.3, "depth_Å": 0.81, "nearest_atom": "Si", "distance_Å": 1.85, "r²SCAN_force_eV_per_Å": 11.4, "the_projectile's_kinetic_energy_eV": 3.31, "potential_energy_eV": {"r²SCAN": 9.21, "r²SCAN+rVV10": 9.02, "PBEsol": 8.41, "RPBE": 9.65}, "the_methods'_spread": "1.24 eV, which is 8% of the impact's energy"}, "starting_structure": {"about": "36 atoms at and beneath the first contact, relaxed in r²SCAN. All places are in Cartesian Å, with x and y from the aim, and z from the host's top. The line of flight crosses x = y = 0 at z = 3.39.", "cell": [[10.872, 10.872, 0.0], [-10.872, 10.872, 0.0], [0.0, 0.0, 27.1]], "r²SCAN_gap_on_these_k-points_eV": 1.33, "atoms": ["H 2.71 -0.12 1.39", "H -0.01 -2.83 1.39", "H -0.27 2.87 1.40", "H -2.99 0.15 1.40", "Si -0.65 3.24 0.00", "Si -3.37 0.52 0.00", "Si 4.79 -2.19 0.00", "Si 2.07 -4.91 0.00", "Si 3.08 -0.49 -0.01", "Si 0.37 -3.21 -0.01", "Si -2.35 4.94 -0.01", "Si -5.07 2.23 -0.01", "Si -1.58 1.45 -1.21", "Si 1.14 4.17 -1.21", "Si -4.29 -1.27 -1.21", "Si 3.86 -3.98 -1.21", "Si 1.30 -1.42 -1.22", "Si 4.01 1.30 -1.22", "Si -1.42 -4.14 -1.22", "Si -0.14 0.02 -2.45", "Si 2.58 2.73 -2.45", "Si -2.86 -2.70 -2.45", "Si 2.58 -2.71 -2.71", "Si -2.85 2.73 -2.71", "Si 5.30 0.01 -2.71", "Si -0.14 -5.43 -2.71", "Si 1.22 1.37 -3.84", "Si -1.50 -1.35 -3.84", "Si 3.94 -1.35 -4.03", "Si 1.22 -4.07 -4.03", "Si -1.49 4.09 -4.03", "Si -4.21 1.37 -4.03", "Si 2.55 0.04 -5.29", "Si -0.16 -2.68 -5.29", "Si -0.11 2.70 -5.30", "Si -2.82 -0.02 -5.30"]}, "run_times": ["r²SCAN relaxation in VASP (192 atoms): 1,666 s on 32 vCPUs (AMD EPYC).", "single points of a free atom or molecule in VASP, in several spin states (r²SCAN) (1 atoms): 32 s on 16 vCPUs (AMD EPYC).", "a leg of a r²SCAN trajectory in VASP, 4 runs (193 atoms): 410 to 7,311 s each on 32 vCPUs (AMD EPYC, Intel Xeon).", "single points in VASP (r²SCAN, r²SCAN+rVV10, PBEsol, RPBE), 2 runs (192 to 193 atoms): 317 to 403 s each on 32 vCPUs (AMD EPYC, Intel Xeon).", "single points of a free atom or molecule in VASP, in several spin states (r²SCAN, r²SCAN+rVV10, PBEsol, RPBE) (1 atoms): 54 s on 16 vCPUs (AMD EPYC).", "r²SCAN single point in VASP, with Bader's charges by critic2 (192 atoms): 299 s on 32 vCPUs (Intel Xeon)."]}